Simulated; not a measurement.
{"material": "P2₁/c Co₂Al₉(101) on P6₃/mmc MoSe₂(0001)", "family": "metals on semiconductors and insulators", "design": {"substrate": "MoSe2", "film": "Co2Al9", "fit": 1}, "method": "One abrupt interface between two stoichiometric slabs in vacuum, at 0 K, with the film strained to the substrate. Indices are on the axes of each space group's standard setting. Each crystal was relaxed beforehand in r²SCAN+rVV10 in VASP. The learned potential PET-MAD ranked its faces and endings, and with D3 chose the arrangement, and but for magnetic metals and some other magnets set the film's thinning and inner displacements and each slab's far face, which DFT holds as they are. r²SCAN+rVV10 in our DFT code (PAW, 480 eV, dipole correction) relaxed up to 6 Å on each side of the interface, and the same atoms of each slab alone, for up to three pairs of endings. The values are those of the pair with the highest work of separation less the cost of its two cuts, which is the potential's less what the bare slabs gain in DFT. Band edges are those of the unstrained bulk crystals in HSE06, plus any spin–orbit shift from r²SCAN in VASP, lined up by the atoms' potentials in each slab's middle, and followed to the interface along any field there.", "check_against_measurements": {"summary": "The barriers were compared with published measurements on 249 pairs, whatever face was measured and with a pair's two barriers related by its measured gap, and were 0.45 eV off for electrons and 0.53 for holes (root mean square), with the largest misses on wide gaps. Their differences between two substrates under one metal beat predicting none, though for electrons only narrowly without the gaps of over 5 eV, but those between two metals on one substrate didn't: they were 0.44 eV off against 0.38, though 70% of those measured at 0.2 eV or more had the right sign. The works were compared with those of 62 pairs, mostly from liquid drops on ceramics or glass and then raised by 28% (the median by which the solid metals' calculated surface energies exceed their liquids' measured surface tensions), and were 0.76 J/m² too high on average, most of all on nitrides, SiC and diamond, and their differences were worse than predicting none (1.04 against 0.54 J/m²). The dipole is unchecked. Where two metals' barriers were calculated to differ by 0.65 eV or more, the measured difference was typically a third of that, so a ranking of metals is the calculation's, and may not hold in real contacts. The 25 electron barriers that were calculated at 0.6 eV or less, with 1.5 eV or more for holes, were 0.5 eV too low on average. About a fifth of the library was added after this comparison: most of its magnets, ordered alloys and semimetals, every crystal of over 24 atoms, and those with Pr, Nd or a noble gas. Eleven electron barriers with those metals, seven of them Cr's, were then 0.77 eV off, or 0.43 without Cr on BN, which was 2.2 eV too low. Three more were stopped unfinished.", "properties": {"electron barrier": {"bar": "missed, with an error in a change of substrate of 0.63 eV, against a bar of 0.40 and 1.31 for predicting no change", "least_change_taken_as_resolved": "0.65 eV"}, "hole barrier": {"bar": "missed, with an error in a change of substrate of 0.80 eV, against a bar of 0.40 and 1.71 for predicting no change", "least_change_taken_as_resolved": "0.8 eV"}}, "failed": {"a barrier's change between two metals on one substrate": "an error of 0.44 eV, against a bar of 0.40 and 0.38 for predicting no change", "work of separation": "an error in a change of 1.04 J/m², against a bar of 0.45 and 0.54 for predicting no change"}}, "known_limit": "Against measurements of liquid metals on crystals with a gap, this method's works of separation did worse than predicting no change. They are those of ideal, clean faces, and can be many times the measured ones, above all on diamond, SiC and nitrides.", "warnings": ["Nothing tests how far the two crystals would react in time, or whether this interface could be grown. Other faces, endings or oxygen contents can give very different values."], "caution": "Some of these results are doubtful; see the notes after them.", "substrate": {"formula": "MoSe2", "space_group": "P6_3/mmc", "lattice_lengths_A": [3.31, 3.31, 13.126], "face": "(0001)", "cells_in_the_ending": 1, "outer_planes_before_relaxing": "Se, Mo at 1.7 Å", "on_the_relaxed_bare_face": "each element's outermost atom lies at a depth of 0.0 Å for Se and 1.7 Å for Mo", "hse06_gap_eV": 1.4, "r2scan_rvv10_gap_without_spin_orbit_coupling_eV": 1.0, "spin_orbit_coupling_included": true, "bare_ionisation_energy_eV": 5.4, "bare_electron_affinity_eV": 4.0}, "film": {"formula": "Co2Al9", "space_group": "P2_1/c", "lattice_lengths_A": [6.127, 6.216, 8.448], "face": "(101)", "cells_in_the_ending": 1, "outer_planes_before_relaxing": "CoAl, Al₂ at 0.4 Å, Al₂ at 0.7 Å, Al₂ at 1.1 Å", "on_the_relaxed_bare_face": "each element's outermost atom lies at a depth of 0.0 Å for Co and 0.1 Å for Al", "note": "The lattice lengths are the unstrained crystal's, and the bare levels the strained film's.", "bare_work_function_eV": 4.15}, "fit": "2 cells of Co₂Al₉(101) on 13 of MoSe₂(0001), with [010] along [7-5-20], in 123.3 Å² and 266 atoms; the film is strained by −4.0% and −5.0% in the plane and +3.8% along its normal", "values": {"electron_barrier_eV": 0.38, "hole_barrier_eV": 1.02, "work_of_separation_J_per_m2": 0.73, "shortest_distance_across_A": 2.29, "interface_dipole_eV": -0.22}, "standard_errors": {}, "definitions": {"electron_barrier_eV": "The substrate's conduction edge less the Fermi level.", "hole_barrier_eV": "The Fermi level less the substrate's valence edge.", "work_of_separation_J_per_m2": "The energy to part the interface into two relaxed slabs, with the film still strained.", "shortest_distance_across_A": "The shortest distance between an atom of the substrate and one of the film.", "interface_dipole_eV": "How far joining raises the film's levels against the substrate's, from where a common vacuum level puts them."}, "search": ["the learned potential PET-MAD, with D3's dispersion, relaxed 96 placings of 3 pairs of endings, and has a work of separation of 0.93 J/m² for this one", "MoSe₂ ends, before relaxing and in one cell of its face, in Se, Mo at 1.7 Å", "Co₂Al₉ ends, before relaxing and in one cell of its face, in CoAl, Al₂ at 0.4 Å, Al₂ at 0.7 Å, Al₂ at 1.1 Å"], "other_endings": ["in the same DFT with Co₂Al₉ ending in Co, Al at 0.5 Å, CoAl at 1.0 Å, Al₂ at 1.3 Å, which ranks 0.05 J/m² behind: electron barrier 0.45 eV, hole barrier 0.95 eV, dipole −0.23 eV and work of separation 0.54 J/m², with a bare work function of 4.22 eV for Co₂Al₉ and Co–Se nearest across (its joined cell's furthest atom, of Al, moved 0.70 Å; less sure, for a rearranged bare slab)", "in the same DFT with Co₂Al₉ ending in Al, CoAl at 0.5 Å, Al₂ at 0.8 Å, Al₂ at 1.2 Å, which ranks 0.13 J/m² behind: electron barrier 0.44 eV, hole barrier 0.96 eV, dipole −0.20 eV and work of separation 0.56 J/m², with a bare work function of 4.24 eV for Co₂Al₉ and Co–Se nearest across (its joined cell's furthest atom, of Al, moved 0.69 Å; less sure, for a rearranged bare slab)"], "bonding": "shortest distance across 2.29 Å (Co–Se, the film's atom first); contacts within 1.17 times their covalent radii and 0.7 Å of both atoms' shortest: Co–Se 1.6 per nm² at 2.29–2.30 Å, Al–Se 3.2 per nm² at 2.56–2.79 Å", "structure": {"cell_A": [[-3.31, 11.466, 0.0], [-8.275, -8.6, 0.0], [0.0, 0.0, 50.4]], "symbols": "Se Mo Se Se Mo Se Se Mo Se Se Mo Se Se Mo Se Se Mo Se Se Mo Se Se Mo Se Se Mo Se Se Mo Se Se Mo Se Se Mo Se Se Mo Se Se Mo Se Se Mo Se Se Mo Se Se Mo Se Se Mo Se Se Mo Se Se Mo Se Se Mo Se Se Mo Se Se Mo Se Se Mo Se Se Mo Se Se Mo Se Se Mo Se Se Mo Se Se Mo Se Se Mo Se Se Mo Se Se Mo Se Se Mo Se Se Mo Se Se Mo Se Se Mo Se Se Mo Se Se Mo Se Se Mo Se Se Mo Se Se Mo Se Se Mo Se Se Mo Se Se Mo Se Se Mo Se Se Mo Se Se Mo Se Se Mo Se Se Mo Se Se Mo Se Se Mo Se Se Mo Se Al Co Al Al Al Al Al Al Al Al Co Al Co Al Al Al Al Al Al Al Al Co Al Co Al Al Al Al Al Al Al Al Co Al Co Al Al Al Al Al Al Al Al Co Al Co Al Al Al Al Al Al Al Al Co Al Co Al Al Al Al Al Al Al Al Co Al Co Al Al Al Al Al Al Al Al Co Al Co Al Al Al Al Al Al Al Al Co Al Co Al Al Al Al Al Al Al Al Co Al Co Al Al Al Al Al Al Al Al Co", "substrate_atoms": 156, "positions_from_the_learned_potential_A": [[-4.96, -4.78, 6.59], [-6.62, -3.82, 8.24], [-4.96, -4.78, 9.89], [-6.62, -3.82, 13.18], [-4.96, -4.78, 14.83], [-6.62, -3.82, 16.49], [-4.96, -4.78, 19.74], [-6.62, -3.82, 21.4], [-4.96, -4.78, 23.06], [-6.6, -3.82, 26.3], [-4.95, -4.78, 27.96], [-6.6, -3.82, 29.6], [-6.62, -1.91, 6.59], [-8.27, -0.96, 8.24], [-6.62, -1.91, 9.89], [-8.27, -0.96, 13.18], [-6.62, -1.91, 14.83], [-8.27, -0.96, 16.49], [-6.62, -1.91, 19.74], [-8.27, -0.96, 21.4], [-6.62, -1.91, 23.06], [-8.26, -0.96, 26.26], [-6.64, -1.91, 27.97], [-8.35, -0.98, 29.61], [-8.27, 0.96, 6.59], [-9.93, 1.91, 8.24], [-8.27, 0.95, 9.89], [-9.93, 1.91, 13.18], [-8.27, 0.96, 14.83], [-9.93, 1.91, 16.49], [-8.27, 0.96, 19.74], [-9.93, 1.91, 21.4], [-8.27, 0.96, 23.06], [-9.91, 1.9, 26.23], [-8.28, 0.93, 27.93], [-9.96, 1.89, 29.51], [-3.31, -1.91, 6.59], [-4.96, -0.96, 8.24], [-3.31, -1.91, 9.89], [-4.96, -0.96, 13.18], [-3.31, -1.91, 14.83], [-4.96, -0.96, 16.49], [-3.31, -1.91, 19.74], [-4.96, -0.96, 21.4], [-3.31, -1.91, 23.06], [-5.0, -0.94, 26.29], [-3.34, -1.9, 27.92], [-4.99, -0.94, 29.62], [-4.96, 0.96, 6.59], [-6.62, 1.91, 8.24], [-4.96, 0.95, 9.89], [-6.62, 1.91, 13.18], [-4.96, 0.96, 14.83], [-6.62, 1.91, 16.49], [-4.96, 0.96, 19.74], [-6.62, 1.91, 21.4], [-4.96, 0.96, 23.06], [-6.63, 1.91, 26.28], [-4.98, 0.96, 27.95], [-6.65, 1.93, 29.59], [-6.62, 3.82, 6.59], [-8.27, 4.78, 8.24], [-6.62, 3.82, 9.89], [-8.27, 4.78, 13.18], [-6.62, 3.82, 14.83], [-8.27, 4.78, 16.49], [-6.62, 3.82, 19.74], [-8.27, 4.78, 21.4], [-6.62, 3.82, 23.06], [-8.26, 4.8, 26.26], [-6.63, 3.83, 27.93], [-8.25, 4.77, 29.6], [-1.65, 0.96, 6.59], [-3.31, 1.91, 8.24], [-1.65, 0.95, 9.89], [-3.31, 1.91, 13.18], [-1.66, 0.96, 14.83], [-3.31, 1.91, 16.49], [-1.66, 0.96, 19.74], [-3.31, 1.91, 21.4], [-1.66, 0.96, 23.06], [-3.34, 1.9, 26.24], [-1.66, 0.98, 27.89], [-3.3, 1.93, 29.56], [-3.31, 3.82, 6.59], [-4.96, 4.78, 8.24], [-3.31, 3.82, 9.89], [-4.96, 4.78, 13.18], [-3.31, 3.82, 14.83], [-4.96, 4.78, 16.49], [-3.31, 3.82, 19.74], [-4.96, 4.78, 21.4], [-3.31, 3.82, 23.06], [-4.97, 4.77, 26.24], [-3.3, 3.8, 27.88], [-4.92, 4.8, 29.49], [-4.96, 6.69, 6.59], [-6.62, 7.64, 8.24], [-4.96, 6.69, 9.89], [-6.62, 7.64, 13.18], [-4.96, 6.69, 14.83], [-6.62, 7.64, 16.49], [-4.96, 6.69, 19.74], [-6.62, 7.64, 21.4], [-4.96, 6.69, 23.06], [-6.65, 7.66, 26.26], [-4.97, 6.71, 27.88], [-6.57, 7.67, 29.56], [-9.93, 3.82, 6.59], [-8.27, -6.69, 8.24], [-9.93, 3.82, 9.89], [-8.27, -6.69, 13.18], [-9.93, 3.82, 14.83], [-8.27, -6.69, 16.49], [-9.93, 3.82, 19.74], [-8.27, -6.69, 21.4], [-9.93, 3.82, 23.06], [-8.25, -6.69, 26.25], [-9.9, 3.81, 27.9], [-8.23, -6.74, 29.58], [-8.27, -4.78, 6.59], [-1.65, 4.78, 8.24], [-8.27, -4.78, 9.89], [-1.66, 4.78, 13.18], [-8.27, -4.78, 14.83], [-1.66, 4.78, 16.49], [-8.27, -4.78, 19.74], [-1.66, 4.78, 21.4], [-8.27, -4.78, 23.06], [-1.62, 4.75, 26.24], [-8.24, -4.79, 27.93], [-1.65, 4.77, 29.5], [-9.93, -1.91, 6.59], [-3.31, 7.64, 8.24], [-9.93, -1.91, 9.89], [-3.31, 7.64, 13.18], [-9.93, -1.91, 14.83], [-3.31, 7.64, 16.49], [-9.93, -1.91, 19.74], [-3.31, 7.64, 21.4], [-9.93, -1.91, 23.06], [-3.32, 7.65, 26.2], [-9.94, -1.91, 27.87], [-3.31, 7.66, 29.49], [-3.31, 9.55, 6.59], [-1.65, -0.96, 8.24], [-3.31, 9.55, 9.89], [-1.66, -0.96, 13.18], [-3.31, 9.56, 14.83], [-1.66, -0.96, 16.49], [-3.31, 9.56, 19.74], [-1.66, -0.96, 21.4], [-3.31, 9.56, 23.06], [-1.69, -0.94, 26.23], [-3.32, 9.56, 27.86], [-1.67, -0.92, 29.49], [-1.97, 4.76, 43.81], [-8.09, -4.11, 42.96], [-6.87, 1.65, 42.9], [-6.82, -6.07, 42.69], [-3.76, 3.27, 42.52], [-6.16, 4.19, 42.2], [-1.11, 2.65, 42.24], [-3.84, 5.88, 41.98], [-6.89, -2.44, 41.92], [-9.48, -2.57, 41.65], [-8.09, 5.46, 41.53], [-6.29, 6.74, 41.43], [-2.8, 2.09, 40.66], [-7.96, -4.45, 40.54], [-2.45, 4.33, 40.12], [-6.91, 1.54, 40.09], [-8.11, -0.83, 39.86], [-4.79, 3.21, 39.79], [-6.98, 4.7, 39.55], [-2.41, 7.5, 39.54], [-4.6, 5.9, 39.22], [-9.18, -2.85, 39.12], [-6.98, -2.9, 38.64], [-6.44, 2.74, 38.11], [-2.79, 2.58, 38.07], [-4.96, 0.99, 37.76], [-8.66, -4.73, 37.73], [-2.59, 5.27, 37.45], [-7.53, 0.74, 37.37], [-8.64, -1.64, 37.08], [-4.89, 4.11, 37.05], [-7.59, 4.31, 36.75], [-4.57, 6.39, 36.66], [-2.76, 7.64, 36.18], [-7.58, -5.5, 35.69], [-6.22, 2.3, 35.6], [-7.18, -3.22, 35.34], [-3.48, 2.56, 35.23], [-6.26, 5.89, 35.04], [-9.45, -4.37, 34.72], [-3.47, 5.63, 34.72], [-8.86, 5.54, 34.74], [-9.36, -1.63, 34.24], [-7.37, 3.86, 34.12], [-5.19, 3.78, 33.69], [-3.03, 3.9, 33.22], [-7.32, -5.24, 32.92], [-1.52, 2.56, 32.4], [-6.76, 2.2, 32.38], [-7.37, -2.65, 32.7], [-4.01, 1.59, 32.58], [-7.02, 5.41, 32.38], [-1.61, 5.37, 32.05], [-4.29, 5.4, 31.88], [-8.83, -1.11, 31.85], [-3.62, 10.5, 43.81], [-9.74, 1.62, 42.96], [-5.21, -4.09, 42.9], [-8.48, -0.34, 42.69], [-5.41, 9.0, 42.52], [-4.5, -1.54, 42.2], [-2.76, 8.39, 42.24], [-2.19, 0.15, 41.98], [-8.54, 3.29, 41.92], [-11.14, 3.17, 41.65], [-6.44, -0.27, 41.53], [-4.63, 1.01, 41.43], [-4.46, 7.82, 40.66], [-9.62, 1.28, 40.54], [-4.11, 10.06, 40.12], [-5.25, -4.19, 40.09], [-6.46, -6.56, 39.86], [-3.13, -2.53, 39.79], [-5.32, -1.03, 39.55], [-0.75, 1.76, 39.54], [-2.95, 0.17, 39.22], [-10.84, 2.88, 39.12], [-8.63, 2.83, 38.64], [-4.78, -2.99, 38.11], [-4.44, 8.32, 38.07], [-6.61, 6.72, 37.76], [-10.31, 1.0, 37.73], [-0.93, -0.46, 37.45], [-5.88, -4.99, 37.37], [-10.33, 4.12, 37.11], [-3.2, -1.64, 37.08], [-5.88, -1.42, 36.77], [-2.92, 0.64, 36.7], [-1.14, 1.89, 36.15], [-9.2, 0.28, 35.7], [-4.47, -3.36, 35.6], [-8.96, 2.59, 35.31], [-5.15, 8.27, 35.13], [-4.55, 0.15, 35.01], [-2.86, 9.88, 34.77], [-1.87, -0.37, 34.85], [-7.13, -0.2, 34.85], [-7.91, -7.51, 34.21], [-5.62, -1.83, 34.13], [-3.58, -1.53, 33.1], [-4.57, 9.47, 33.15], [-8.89, 0.81, 33.19], [-2.96, 7.83, 32.3], [-5.02, -3.85, 33.03], [-9.14, 3.64, 32.58], [-5.68, 7.63, 32.29], [-6.25, -0.34, 32.32], [-10.96, 1.9, 32.0], [-1.75, 0.01, 31.98], [-8.0, -7.21, 31.8]], "relaxed_positions_A": [[-4.96, -4.78, 6.59], [-6.62, -3.82, 8.24], [-4.96, -4.78, 9.89], [-6.62, -3.82, 13.18], [-4.96, -4.78, 14.83], [-6.62, -3.82, 16.49], [-4.96, -4.78, 19.74], [-6.62, -3.82, 21.4], [-4.96, -4.78, 23.06], [-6.61, -3.82, 26.24], [-4.96, -4.78, 27.89], [-6.61, -3.83, 29.57], [-6.62, -1.91, 6.59], [-8.27, -0.96, 8.24], [-6.62, -1.91, 9.89], [-8.27, -0.96, 13.18], [-6.62, -1.91, 14.83], [-8.27, -0.96, 16.49], [-6.62, -1.91, 19.74], [-8.27, -0.96, 21.4], [-6.62, -1.91, 23.06], [-8.28, -0.97, 26.22], [-6.66, -1.92, 27.92], [-8.37, -0.98, 29.6], [-8.27, 0.96, 6.59], [-9.93, 1.91, 8.24], [-8.27, 0.95, 9.89], [-9.93, 1.91, 13.18], [-8.27, 0.96, 14.83], [-9.93, 1.91, 16.49], [-8.27, 0.96, 19.74], [-9.93, 1.91, 21.4], [-8.27, 0.96, 23.06], [-9.92, 1.9, 26.19], [-8.29, 0.93, 27.87], [-9.95, 1.89, 29.5], [-3.31, -1.91, 6.59], [-4.96, -0.96, 8.24], [-3.31, -1.91, 9.89], [-4.96, -0.96, 13.18], [-3.31, -1.91, 14.83], [-4.96, -0.96, 16.49], [-3.31, -1.91, 19.74], [-4.96, -0.96, 21.4], [-3.31, -1.91, 23.06], [-5.01, -0.95, 26.25], [-3.35, -1.91, 27.87], [-5.01, -0.95, 29.58], [-4.96, 0.96, 6.59], [-6.62, 1.91, 8.24], [-4.96, 0.95, 9.89], [-6.62, 1.91, 13.18], [-4.96, 0.96, 14.83], [-6.62, 1.91, 16.49], [-4.96, 0.96, 19.74], [-6.62, 1.91, 21.4], [-4.96, 0.96, 23.06], [-6.63, 1.91, 26.22], [-4.99, 0.96, 27.9], [-6.65, 1.92, 29.54], [-6.62, 3.82, 6.59], [-8.27, 4.78, 8.24], [-6.62, 3.82, 9.89], [-8.27, 4.78, 13.18], [-6.62, 3.82, 14.83], [-8.27, 4.78, 16.49], [-6.62, 3.82, 19.74], [-8.27, 4.78, 21.4], [-6.62, 3.82, 23.06], [-8.26, 4.79, 26.21], [-6.63, 3.82, 27.87], [-8.26, 4.76, 29.54], [-1.65, 0.96, 6.59], [-3.31, 1.91, 8.24], [-1.65, 0.95, 9.89], [-3.31, 1.91, 13.18], [-1.66, 0.96, 14.83], [-3.31, 1.91, 16.49], [-1.66, 0.96, 19.74], [-3.31, 1.91, 21.4], [-1.66, 0.96, 23.06], [-3.34, 1.89, 26.2], [-1.65, 0.97, 27.85], [-3.31, 1.92, 29.52], [-3.31, 3.82, 6.59], [-4.96, 4.78, 8.24], [-3.31, 3.82, 9.89], [-4.96, 4.78, 13.18], [-3.31, 3.82, 14.83], [-4.96, 4.78, 16.49], [-3.31, 3.82, 19.74], [-4.96, 4.78, 21.4], [-3.31, 3.82, 23.06], [-4.97, 4.78, 26.21], [-3.3, 3.8, 27.84], [-4.93, 4.8, 29.48], [-4.96, 6.69, 6.59], [-6.62, 7.64, 8.24], [-4.96, 6.69, 9.89], [-6.62, 7.64, 13.18], [-4.96, 6.69, 14.83], [-6.62, 7.64, 16.49], [-4.96, 6.69, 19.74], [-6.62, 7.64, 21.4], [-4.96, 6.69, 23.06], [-6.65, 7.66, 26.21], [-4.97, 6.72, 27.84], [-6.61, 7.66, 29.53], [-9.93, 3.82, 6.59], [-8.27, -6.69, 8.24], [-9.93, 3.82, 9.89], [-8.27, -6.69, 13.18], [-9.93, 3.82, 14.83], [-8.27, -6.69, 16.49], [-9.93, 3.82, 19.74], [-8.27, -6.69, 21.4], [-9.93, 3.82, 23.06], [-8.25, -6.69, 26.22], [-9.91, 3.8, 27.85], [-8.22, -6.75, 29.58], [-8.27, -4.78, 6.59], [-1.65, 4.78, 8.24], [-8.27, -4.78, 9.89], [-1.66, 4.78, 13.18], [-8.27, -4.78, 14.83], [-1.66, 4.78, 16.49], [-8.27, -4.78, 19.74], [-1.66, 4.78, 21.4], [-8.27, -4.78, 23.06], [-1.63, 4.75, 26.2], [-8.24, -4.8, 27.89], [-1.65, 4.78, 29.48], [-9.93, -1.91, 6.59], [-3.31, 7.64, 8.24], [-9.93, -1.91, 9.89], [-3.31, 7.64, 13.18], [-9.93, -1.91, 14.83], [-3.31, 7.64, 16.49], [-9.93, -1.91, 19.74], [-3.31, 7.64, 21.4], [-9.93, -1.91, 23.06], [-3.33, 7.66, 26.16], [-9.96, -1.91, 27.83], [-3.31, 7.66, 29.48], [-3.31, 9.55, 6.59], [-1.65, -0.96, 8.24], [-3.31, 9.55, 9.89], [-1.66, -0.96, 13.18], [-3.31, 9.56, 14.83], [-1.66, -0.96, 16.49], [-3.31, 9.56, 19.74], [-1.66, -0.96, 21.4], [-3.31, 9.56, 23.06], [-1.69, -0.94, 26.2], [-3.32, 9.56, 27.83], [-1.69, -0.92, 29.49], [-1.95, 4.79, 43.97], [-8.06, -4.08, 43.11], [-6.85, 1.67, 43.05], [-6.8, -6.04, 42.84], [-3.73, 3.3, 42.68], [-6.13, 4.22, 42.35], [-1.09, 2.68, 42.4], [-3.82, 5.91, 42.13], [-6.87, -2.42, 42.07], [-9.46, -2.54, 41.8], [-8.07, 5.48, 41.68], [-6.26, 6.77, 41.58], [-2.78, 2.11, 40.82], [-7.94, -4.42, 40.69], [-2.43, 4.36, 40.27], [-6.88, 1.56, 40.24], [-8.09, -0.81, 40.01], [-4.76, 3.23, 39.94], [-6.95, 4.72, 39.7], [-2.39, 7.52, 39.69], [-4.58, 5.93, 39.37], [-9.16, -2.83, 39.27], [-6.95, -2.88, 38.79], [-6.42, 2.77, 38.26], [-2.77, 2.61, 38.22], [-4.94, 1.02, 37.91], [-8.64, -4.71, 37.88], [-2.57, 5.3, 37.61], [-7.51, 0.77, 37.52], [-8.63, -1.63, 37.21], [-4.86, 4.14, 37.16], [-7.57, 4.33, 36.88], [-4.54, 6.41, 36.8], [-2.74, 7.66, 36.3], [-7.58, -5.46, 35.81], [-6.16, 2.33, 35.81], [-7.19, -3.19, 35.47], [-3.45, 2.58, 35.35], [-6.24, 5.95, 35.16], [-9.4, -4.4, 34.7], [-3.45, 5.71, 34.73], [-8.87, 5.53, 34.88], [-9.37, -1.62, 34.32], [-7.33, 3.89, 34.34], [-5.16, 3.87, 33.87], [-3.03, 3.85, 33.28], [-7.2, -5.31, 32.87], [-1.48, 2.52, 32.44], [-6.69, 1.99, 33.14], [-7.42, -2.69, 32.83], [-3.98, 1.57, 32.72], [-7.05, 5.39, 32.54], [-1.65, 5.34, 32.08], [-4.32, 5.33, 31.91], [-8.84, -1.18, 31.84], [-3.6, 10.52, 43.97], [-9.72, 1.65, 43.11], [-5.19, -4.06, 43.05], [-8.46, -0.31, 42.84], [-5.39, 9.03, 42.68], [-4.48, -1.51, 42.35], [-2.74, 8.41, 42.4], [-2.16, 0.17, 42.13], [-8.52, 3.31, 42.07], [-11.12, 3.19, 41.8], [-6.42, -0.25, 41.68], [-4.61, 1.03, 41.58], [-4.44, 7.85, 40.82], [-9.6, 1.31, 40.69], [-4.09, 10.09, 40.27], [-5.23, -4.17, 40.24], [-6.44, -6.54, 40.01], [-3.11, -2.5, 39.94], [-5.3, -1.01, 39.7], [-0.73, 1.79, 39.69], [-2.93, 0.19, 39.37], [-10.82, 2.91, 39.27], [-8.61, 2.85, 38.79], [-4.76, -2.97, 38.26], [-4.42, 8.34, 38.22], [-6.59, 6.75, 37.91], [-10.29, 1.02, 37.88], [-0.91, -0.43, 37.61], [-5.86, -4.97, 37.52], [-10.32, 4.12, 37.22], [-3.18, -1.6, 37.21], [-5.88, -1.4, 36.9], [-2.91, 0.67, 36.84], [-1.12, 1.91, 36.28], [-9.19, 0.29, 35.83], [-4.46, -3.31, 35.75], [-8.93, 2.58, 35.41], [-5.13, 8.37, 35.34], [-4.53, 0.14, 35.13], [-2.83, 9.91, 34.87], [-1.86, -0.29, 34.92], [-7.12, -0.15, 34.93], [-7.94, -7.46, 34.27], [-5.62, -1.83, 34.23], [-3.56, -1.5, 33.2], [-4.55, 9.48, 33.27], [-8.92, 0.7, 33.22], [-2.96, 7.79, 32.38], [-5.0, -3.82, 33.18], [-9.12, 3.58, 32.76], [-5.6, 7.53, 32.7], [-6.36, -0.41, 32.35], [-10.96, 1.87, 32.09], [-1.73, -0.03, 32.0], [-7.95, -7.26, 31.8]], "largest_force_eV_per_A": 0.02}, "notes_on_the_results": {"warnings": ["The joined cell has rearranged, moving an atom of Al in Co₂Al₉ by 1.3 Å, and another search could end elsewhere.", "Alone, the slab of Co₂Al₉ has rearranged, moving an atom of Al by 1.4 Å, much as in the joined cell. Its bare levels are that slab's, and the work is measured against it."]}, "run_times": ["structure search with the learned potential PET-MAD and D3 (266 atoms): 1,288 s on 16 vCPUs (AMD EPYC).", "r²SCAN+rVV10 potentials and edges of a bulk crystal in our DFT code (6 atoms): 5 s on 16 vCPUs (AMD EPYC).", "HSE06 band edges of a bulk crystal in our DFT code (6 atoms): 9 s on 16 vCPUs (AMD EPYC).", "r²SCAN+rVV10 relaxation of a slab in our DFT code, 8 runs (110 to 266 atoms): 82 to 2,755 s each on 16 vCPUs (Intel Xeon).", "r²SCAN+rVV10 single point of a slab in our DFT code, 4 runs (156 to 266 atoms): 337 to 908 s each on 60 vCPUs (Intel Xeon).", "r²SCAN+rVV10 single point of a slab in our DFT code, 3 runs (110 atoms): 128 to 186 s each on 16 vCPUs (Intel Xeon)."]}